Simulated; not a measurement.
{"formula": "Y2ZrIr3", "space_group": "P6_3/mmc", "property": "orbital make-up of the electronic states", "method": {"name": "r²SCAN, with Löwdin's projections of the states", "program": "our DFT code", "known_error": "In our tests on 61 crystals, our DFT code and VASP agreed within 0.05 eV on a centre and 1 point on a share nine times in ten, but another choice of orbitals often changes a share by 10 to 60% of itself, and typically moves a centre by 0.1 eV, or by 0.3 for an early metal's d and 0.7 for a metal's p."}, "notes": ["Our DFT code projects the states on free atoms' orbitals, made orthogonal by Löwdin's method, and our own script averages over energy, so counts and shares are approximate.", "A shell's centre is the mean energy of the middle 80% of its filled states, over all its element's atoms, and its marks are the means around their 10% and 90% points. Its count includes its share of the bonds, so a formally empty shell has one too.", "Energies are from the Fermi level, and states are counted down to −12 eV, or −17 for Y 4d and Zr 4d. A shell may have gaps between its marks, so its centre is a mean and needn't be a level. Weight in a distant band can pull a mark far out, and the centre too.", "Densities of states are of both spins, and are converged to about 5%, except beside narrow peaks and in dips. Those at the Fermi level are averaged over about 0.1 eV, so beside a steep edge they take in its tail.", "The rest of the states lies in shells that aren't named, such as most elements' outer s, or in no orbital, as between the atoms. Most metals' empty p shells aren't projected on, so their neighbours' counts and shares take in part of that weight.", "The d shell of Y is wide enough to take in part of the neighbours' states, so its weight in the filled states and at the Fermi level can be too high.", "These states are calculated without spin–orbit coupling, which would split Ir 5d."], "structure": {"cell": {"a": 5.705, "c": 8.268}, "sites": [["Y", "4f", "1/3", "2/3", 0.0613], ["Zr", "2a", 0, 0, 0], ["Ir", "6h", 0.825, 0.65, 0.25]], "relaxed_in": "r²SCAN", "starting_structure": "a guess, made by putting other elements into another crystal's structure, and relaxing or resizing it with learned potentials"}, "values": {"filled_shells": {"Y 4d": {"electrons_per_atom": 2.1, "centre_eV": -2.6, "lower_mark_eV": -4.8, "upper_mark_eV": -0.5}, "Zr 4d": {"electrons_per_atom": 3.1, "centre_eV": -2.78, "lower_mark_eV": -4.8, "upper_mark_eV": -0.5}, "Ir 5d": {"electrons_per_atom": 8.0, "centre_eV": -2.91, "lower_mark_eV": -4.5, "upper_mark_eV": -1.1}}, "states_at_the_fermi_level_per_eV_per_atom": 0.48, "mean_states_per_eV_per_atom_in_ranges_from_the_fermi_level": {"−1.5 to 0 eV": 0.77, "−0.3 to 0 eV": 0.42, "0 to 0.3 eV": 0.64, "0 to 1.5 eV": 0.63}, "shares_at_the_fermi_level_percent": {"Y 4d": 29, "Ir 5d": 25, "Zr 4d": 24, "the rest": 22}, "states_at_the_fermi_level_per_eV_per_atom_of_its_element": {"Y 4d": 0.41, "Zr 4d": 0.7, "Ir 5d": 0.24}}, "ground_state": {"method": "r²SCAN", "program": "our DFT code", "energy_above_hull_meV_per_atom": 0, "magnetic_order": "none"}, "notes_on_the_results": {"notes": ["Within 1.5 eV of the Fermi level the density of states, per eV and atom and averaged over about 0.1 eV, is highest (1.30) at the upper end of that range. Within 1.5 eV of the Fermi level it is lowest (0.37) at −0.10 eV."]}, "run_times": {"this_property": ["Our DFT code, r²SCAN single point with density of states (12 atoms, 245 k-points, 1,352-point k-mesh for the density of states): 17 s on 16 vCPUs (AMD EPYC)."]}}